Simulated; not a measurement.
{"series": "Defects on a site of Ga in zinc-blende GaAs, at the charge +2", "what_changes": "the guest", "about": "These values are gathered from the members' own records, and the series may have further members that aren't given here. A pair of members is compared in the methods that have both. The methods disagree on it if two put it in opposite orders, each by more than any stated margin, and it's otherwise too close to tell if one is within that margin. Signs are counted likewise. A percentage is null where the mean size is within the margin. Agreement between methods doesn't show that they're right.", "quantities": [{"quantity": "the relaxation volume with the Fermi level tied to the conduction band's edge, in Å³", "methods_and_checks": ["Plane-wave PAW DFT, from supercells' stresses, with each method on its own lattice. Against measurements, and as a share of their mean size, HSE06 missed the volumes of 12 dopants in Si, Ge, GaAs and diamond by 20% on average, the pressure shifts of 16 levels in Si, Ge, GaAs and InP by 19%, and the traceless dipoles of 6 defects in Si and diamond by 26%, with every clear sign right. Most of those levels' shifts are largely the band's own. No other host was checked, and so no oxide or nitride."], "members": [{"member": "As on a site of Ga", "HSE06": 44.2, "DD-r²SCAN": 43.4, "r²SCAN": 43.1}, {"member": "Bi on a site of Ga", "HSE06": 58.3, "DD-r²SCAN": 57.6, "r²SCAN": 57.4}, {"member": "P on a site of Ga", "HSE06": 38.2, "DD-r²SCAN": 37.6, "r²SCAN": 37.1}, {"member": "Sb on a site of Ga", "HSE06": 53.6, "DD-r²SCAN": 52.8, "r²SCAN": 52.5}, {"member": "Ta on a site of Ga", "HSE06": 49.6, "DD-r²SCAN": 48.7, "r²SCAN": 47.9}], "agreement": {"margin": 0.7, "all methods": {"on_each_member's_sign": {"agree": 5, "disagree": 0}, "on_each_pair's_order": {"agree": 10, "disagree": 0}}, "DD-r²SCAN against HSE06": {"on_each_member's_sign": {"agree": 5, "disagree": 0}, "on_each_pair's_order": {"agree": 10, "disagree": 0}, "mean_difference": -0.76, "mean_absolute_difference_as_percent_of_the_mean_size": 1.6, "mean_absolute_difference_in_changes_between_members_as_percent_of_their_mean_size": 1.4}, "r²SCAN against HSE06": {"on_each_member's_sign": {"agree": 5, "disagree": 0}, "on_each_pair's_order": {"agree": 10, "disagree": 0}, "mean_difference": -1.18, "mean_absolute_difference_as_percent_of_the_mean_size": 2.4, "mean_absolute_difference_in_changes_between_members_as_percent_of_their_mean_size": 3.2}}}]}